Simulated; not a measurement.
{"material": "Pbcn CaNb₂O₆(100) on F-43m BeTe(110)", "family": "junctions of semiconductors and insulators", "design": {"substrate": "BeTe", "film": "CaNb2O6", "fit": 1}, "method": "One abrupt interface between two stoichiometric slabs in vacuum, at 0 K, with the film strained to the substrate. Indices are on the axes of each space group's standard setting. Each crystal was relaxed beforehand in r²SCAN+rVV10 in VASP. The learned potential PET-MAD ranked its faces and endings, and with D3 chose the arrangement, and but for magnetic metals and some other magnets set the film's thinning and inner displacements and each slab's far face, which DFT holds as they are. r²SCAN+rVV10 in our DFT code (PAW, 480 eV, dipole correction) relaxed up to 6 Å on each side of the interface, and the same atoms of each slab alone, for up to three pairs of endings. The values are those of the pair with the highest work of separation less the cost of its two cuts, which is the potential's less what the bare slabs gain in DFT. Band edges are those of the unstrained bulk crystals in HSE06, plus any spin–orbit shift from r²SCAN in VASP, lined up by the atoms' potentials in each slab's middle, and followed to the interface along any field there.", "check_against_measurements": {"summary": "The valence offsets were compared with published measurements on 103 pairs, whatever face was measured, and the conduction offsets on 40, many of them derived from measured gaps. They were 0.91 and 0.93 eV off (root mean square). Half of the valence offsets were within 0.38 eV, but 19 missed by over 1 eV, and the worst by 3.9 eV. Sorted afterwards, those with a face that is said to be made neutral by a partly filled plane, or with a warning of a field, did no better than predicting no change, and those with a gap of over 6 eV were about 1.2 eV off. The work and the dipole are unchecked. About a fifth of the library was added after this comparison: most of its magnets, ordered alloys and semimetals, every crystal of over 24 atoms, and those with Pr, Nd or a noble gas.", "properties": {"valence offset": {"bar": "missed, with a mean error in a change of 0.92 eV, against a bar of 0.35 and 1.76 for predicting no change", "least_change_taken_as_resolved": "0.95 eV"}, "conduction offset": {"bar": "missed, with a mean error in a change of 0.70 eV, against a bar of 0.35 and 1.42 for predicting no change", "least_change_taken_as_resolved": "0.95 eV"}}}, "known_limit": "Our DFT code often warns that a k-mesh, which is shifted off Γ, lacks the crystal's symmetry. For 107 bulk crystals with that warning, the HSE06 gaps were within 0.1 eV of VASP's. Its effect on the slabs is untested.", "warnings": ["Only those faces of CaNb₂O₆ that have small cells were tried, so it may have one of lower energy.", "Nothing tests how far the two crystals would react in time, or whether this interface could be grown. Other faces, endings or oxygen contents can give very different values."], "caution": "Some of these results are doubtful; see the notes after them.", "substrate": {"formula": "BeTe", "space_group": "F-43m", "lattice_lengths_A": [5.645, 5.645, 5.645], "face": "(110)", "cells_in_the_ending": 1, "outer_planes_before_relaxing": "BeTe, BeTe at 2.0 Å", "on_the_relaxed_bare_face": "each element's outermost atom lies at a depth of 0.0 Å for Te and 0.6 Å for Be", "hse06_gap_eV": 2.38, "r2scan_rvv10_gap_without_spin_orbit_coupling_eV": 2.3, "spin_orbit_coupling_included": true, "bare_ionisation_energy_eV": 5.42, "bare_electron_affinity_eV": 3.03}, "film": {"formula": "CaNb2O6", "space_group": "Pbcn", "lattice_lengths_A": [14.981, 5.737, 5.206], "face": "(100)", "cells_in_the_ending": 1, "outer_planes_before_relaxing": "Ca, O₄ at 1.4 Å, Nb₂ at 2.5 Å (the cut goes through a plane of Ca₂, and leaves it partly filled, with Ca)", "on_the_relaxed_bare_face": "each element's outermost atom lies at a depth of 0.0 Å for Ca, 0.8 Å for O and 2.0 Å for Nb", "note": "The lattice lengths are the unstrained crystal's, and the bare levels the strained film's.", "hse06_gap_eV": 5.28, "r2scan_rvv10_gap_without_spin_orbit_coupling_eV": 4.18, "spin_orbit_coupling_included": true, "bare_ionisation_energy_eV": 4.66, "bare_electron_affinity_eV": -0.63}, "fit": "3 cells of CaNb₂O₆(100) on 4 of BeTe(110), with [010] along [001], in 90.1 Å² and 242 atoms; the film is strained by +2.2% and −1.6% in the plane and −0.5% along its normal", "values": {"valence_offset_eV": -0.48, "conduction_offset_eV": 2.42, "work_of_separation_J_per_m2": 0.35, "shortest_distance_across_A": 3.15, "interface_dipole_eV": -1.23, "alignment": "straddling (type I), with the lower conduction edge in BeTe and the higher valence edge in BeTe"}, "standard_errors": {}, "definitions": {"valence_offset_eV": "The film's valence edge less the substrate's.", "conduction_offset_eV": "The film's conduction edge less the substrate's.", "work_of_separation_J_per_m2": "The energy to part the interface into two relaxed slabs, with the film still strained.", "shortest_distance_across_A": "The shortest distance between an atom of the substrate and one of the film.", "interface_dipole_eV": "How far joining raises the film's levels against the substrate's, from where a common vacuum level puts them."}, "search": ["the learned potential PET-MAD, with D3's dispersion, relaxed 32 placings, and has a work of separation of 0.48 J/m² for this one", "BeTe ends, before relaxing and in one cell of its face, in BeTe, BeTe at 2.0 Å", "CaNb₂O₆ ends, before relaxing and in one cell of its face, in Ca, O₄ at 1.4 Å, Nb₂ at 2.5 Å (the cut goes through a plane of Ca₂, and leaves it partly filled, with Ca)"], "other_endings": [], "bonding": "shortest distance across 3.15 Å (O–Te, the film's atom first); contacts within 1.17 times their covalent radii and 0.7 Å of both atoms' shortest: Ca–Te 3.3 per nm² at 3.23–3.38 Å", "structure": {"cell_A": [[0.0, 5.645, 0.0], [-15.966, 0.0, 0.0], [0.0, 0.0, 56.0]], "symbols": "Be Te Be Te Be Te Be Te Be Te Be Te Be Te Be Te Be Te Be Te Be Te Be Te Be Te Be Te Be Te Be Te Be Te Be Te Be Te Be Te Be Te Be Te Be Te Be Te Be Te Be Te Be Te Be Te Be Te Be Te Be Te Be Te Be Te Be Te Be Te Be Te Be Te Be Te Be Te Be Te Ca O O O O Nb Nb O O O O Nb Nb O O O O Ca Ca O O O O Nb Nb O O O O Nb Nb O O O O Ca Ca O O O O Nb Nb O O O O Nb Nb O O O O Ca Ca O O O O Nb Nb O O O O Nb Nb O O O O Ca Ca O O O O Nb Nb O O O O Nb Nb O O O O Ca Ca O O O O Nb Nb O O O O Nb Nb O O O O Ca Ca O O O O Nb Nb O O O O Nb Nb O O O O Ca Ca O O O O Nb Nb O O O O Nb Nb O O O O Ca Ca O O O O Nb Nb O O O O Nb Nb O O O O Ca", "substrate_atoms": 80, "positions_from_the_learned_potential_A": [[-9.97, 2.41, 7.73], [-11.97, 1.3, 7.09], [-11.97, 0.01, 9.17], [-9.98, 4.24, 9.25], [-9.98, 2.81, 11.24], [-11.97, 1.4, 11.22], [-11.97, 0.0, 13.21], [-9.98, 4.23, 13.21], [-9.98, 2.82, 15.21], [-11.97, 1.41, 15.21], [-11.97, 0.0, 17.2], [-9.98, 4.23, 17.2], [-9.98, 2.82, 19.2], [-11.97, 1.41, 19.2], [-11.97, 0.0, 21.17], [-9.98, 4.23, 21.19], [-9.97, 2.86, 23.21], [-11.97, 1.44, 23.18], [-11.94, 5.27, 24.69], [-9.96, 4.16, 25.29], [-5.98, 2.41, 7.73], [-7.98, 1.3, 7.09], [-7.98, 0.01, 9.17], [-5.98, 4.24, 9.25], [-5.99, 2.81, 11.24], [-7.98, 1.4, 11.22], [-7.98, 0.0, 13.21], [-5.99, 4.23, 13.21], [-5.99, 2.82, 15.21], [-7.98, 1.41, 15.21], [-7.98, 0.0, 17.2], [-5.99, 4.23, 17.2], [-5.99, 2.82, 19.2], [-7.98, 1.41, 19.2], [-7.98, 5.64, 21.17], [-5.99, 4.23, 21.2], [-5.99, 2.87, 23.25], [-7.98, 1.42, 23.19], [-7.94, 5.19, 24.64], [-5.99, 4.11, 25.37], [-1.99, 2.41, 7.73], [-3.99, 1.3, 7.09], [-3.99, 0.01, 9.17], [-1.99, 4.24, 9.25], [-1.99, 2.81, 11.24], [-3.99, 1.4, 11.22], [-3.99, 0.0, 13.21], [-2.0, 4.23, 13.21], [-2.0, 2.82, 15.21], [-3.99, 1.41, 15.21], [-3.99, 0.0, 17.2], [-2.0, 4.23, 17.2], [-2.0, 2.82, 19.2], [-3.99, 1.41, 19.2], [-4.0, 5.64, 21.16], [-2.0, 4.23, 21.19], [-2.02, 2.85, 23.2], [-4.01, 1.42, 23.18], [-4.06, 5.19, 24.63], [-2.03, 4.16, 25.28], [-13.97, 2.41, 7.73], [-15.96, 1.3, 7.09], [-15.96, 0.01, 9.17], [-13.97, 4.24, 9.25], [-13.97, 2.81, 11.24], [-15.96, 1.4, 11.22], [0.0, 0.0, 13.21], [-13.97, 4.23, 13.21], [-13.97, 2.82, 15.21], [-15.97, 1.41, 15.21], [-15.97, 0.0, 17.2], [-13.97, 4.23, 17.2], [-13.97, 2.82, 19.2], [0.0, 1.41, 19.2], [-0.01, 5.64, 21.17], [-13.97, 4.24, 21.18], [-13.98, 2.85, 23.18], [-0.02, 1.43, 23.18], [-0.04, 5.28, 24.71], [-13.97, 4.2, 25.24], [-11.31, 2.01, 48.91], [-10.46, 3.82, 48.11], [-7.81, 2.75, 48.01], [-12.37, 0.18, 47.93], [-9.82, 0.88, 47.85], [-10.94, 5.05, 46.93], [-8.29, 1.48, 46.85], [-9.18, 5.3, 45.76], [-11.86, 1.27, 45.72], [-11.85, 4.09, 45.51], [-9.2, 2.5, 45.48], [-8.28, 4.34, 44.34], [-10.94, 2.26, 44.35], [-9.79, 3.69, 43.35], [-12.45, 2.92, 43.35], [-7.74, 5.61, 43.21], [-10.4, 1.0, 43.21], [-11.25, 4.85, 41.89], [-8.58, 1.76, 41.89], [-12.08, 1.0, 40.56], [-9.42, 5.62, 40.56], [-10.04, 2.93, 40.43], [-7.38, 3.69, 40.43], [-11.55, 2.26, 39.43], [-8.89, 4.35, 39.43], [-7.98, 2.5, 38.29], [-10.65, 4.11, 38.29], [-10.65, 1.29, 38.03], [-7.99, 5.32, 38.03], [-8.89, 1.53, 36.89], [-11.55, 5.08, 36.89], [-7.38, 0.86, 35.89], [-10.05, 0.11, 35.89], [-9.43, 2.8, 35.77], [-12.09, 3.82, 35.76], [-8.59, 4.59, 34.44], [-11.24, 2.03, 34.44], [-10.4, 3.82, 33.11], [-7.74, 2.79, 33.11], [-12.45, 0.1, 32.98], [-9.79, 0.86, 32.98], [-10.94, 5.09, 31.97], [-8.28, 1.54, 31.97], [-9.19, 5.35, 30.81], [-11.86, 1.28, 30.85], [-11.85, 4.13, 30.57], [-9.21, 2.52, 30.62], [-8.27, 4.4, 29.39], [-10.96, 2.3, 29.46], [-9.74, 3.62, 28.45], [-12.51, 2.89, 28.5], [-7.84, 5.61, 28.16], [-10.48, 1.05, 28.28], [-8.68, 1.82, 27.31], [-0.67, 2.01, 48.91], [-15.78, 3.82, 48.11], [-13.14, 2.75, 48.01], [-1.73, 0.18, 47.93], [-15.14, 0.88, 47.85], [-0.29, 5.05, 46.93], [-13.61, 1.48, 46.85], [-14.5, 5.3, 45.76], [-1.21, 1.27, 45.72], [-1.21, 4.09, 45.51], [-14.52, 2.5, 45.48], [-13.6, 4.34, 44.34], [-0.3, 2.26, 44.35], [-15.11, 3.69, 43.35], [-1.81, 2.92, 43.35], [-13.06, 5.61, 43.21], [-15.72, 1.0, 43.21], [-0.6, 4.85, 41.89], [-13.9, 1.76, 41.89], [-1.44, 1.0, 40.56], [-14.75, 5.62, 40.56], [-15.36, 2.93, 40.43], [-12.7, 3.69, 40.43], [-0.9, 2.26, 39.43], [-14.21, 4.35, 39.43], [-13.31, 2.5, 38.29], [-0.0, 4.11, 38.29], [-0.0, 1.29, 38.03], [-13.31, 5.32, 38.03], [-14.21, 1.53, 36.89], [-0.91, 5.08, 36.89], [-12.71, 0.86, 35.89], [-15.37, 0.11, 35.89], [-14.75, 2.8, 35.77], [-1.44, 3.82, 35.76], [-13.91, 4.59, 34.44], [-0.6, 2.03, 34.44], [-15.73, 3.82, 33.11], [-13.06, 2.79, 33.11], [-1.8, 0.1, 32.98], [-15.11, 0.86, 32.98], [-0.3, 5.09, 31.98], [-13.6, 1.53, 31.97], [-14.52, 5.34, 30.82], [-1.21, 1.29, 30.85], [-1.21, 4.15, 30.57], [-14.53, 2.51, 30.61], [-13.6, 4.37, 29.41], [-0.32, 2.3, 29.45], [-15.06, 3.6, 28.43], [-1.87, 2.9, 28.52], [-13.13, 5.59, 28.22], [-15.82, 1.03, 28.29], [-13.98, 1.76, 27.37], [-5.99, 2.01, 48.91], [-5.13, 3.82, 48.11], [-2.49, 2.75, 48.01], [-7.05, 0.18, 47.93], [-4.5, 0.88, 47.85], [-5.61, 5.05, 46.93], [-2.97, 1.48, 46.85], [-3.86, 5.3, 45.76], [-6.54, 1.27, 45.72], [-6.53, 4.09, 45.51], [-3.87, 2.5, 45.48], [-2.95, 4.34, 44.34], [-5.62, 2.26, 44.35], [-4.47, 3.69, 43.35], [-7.13, 2.92, 43.35], [-2.42, 5.61, 43.21], [-5.08, 1.0, 43.21], [-5.92, 4.85, 41.89], [-3.26, 1.76, 41.89], [-6.76, 1.0, 40.56], [-4.1, 5.62, 40.56], [-4.72, 2.93, 40.43], [-2.06, 3.69, 40.43], [-6.23, 2.26, 39.43], [-3.57, 4.35, 39.43], [-2.66, 2.5, 38.29], [-5.33, 4.11, 38.29], [-5.32, 1.29, 38.03], [-2.67, 5.32, 38.03], [-3.56, 1.53, 36.89], [-6.23, 5.08, 36.89], [-2.06, 0.86, 35.89], [-4.72, 0.11, 35.89], [-4.1, 2.8, 35.77], [-6.76, 3.82, 35.76], [-3.26, 4.59, 34.44], [-5.92, 2.03, 34.44], [-5.08, 3.82, 33.11], [-2.42, 2.79, 33.11], [-7.12, 0.1, 32.98], [-4.46, 0.86, 32.98], [-5.62, 5.09, 31.97], [-2.96, 1.54, 31.97], [-3.88, 5.35, 30.82], [-6.54, 1.29, 30.83], [-6.52, 4.15, 30.55], [-3.9, 2.51, 30.61], [-2.97, 4.39, 29.4], [-5.64, 2.29, 29.43], [-4.41, 3.62, 28.41], [-7.19, 2.9, 28.49], [-2.51, 5.63, 28.22], [-5.16, 1.05, 28.25], [-3.31, 1.81, 27.32]], "relaxed_positions_A": [[-9.97, 2.41, 7.73], [-11.97, 1.3, 7.09], [-11.97, 0.01, 9.17], [-9.98, 4.24, 9.25], [-9.98, 2.81, 11.24], [-11.97, 1.4, 11.22], [-11.97, 0.0, 13.21], [-9.98, 4.23, 13.21], [-9.98, 2.82, 15.21], [-11.97, 1.41, 15.21], [-11.97, 0.0, 17.2], [-9.98, 4.23, 17.2], [-9.98, 2.82, 19.2], [-11.97, 1.41, 19.2], [-11.97, -0.0, 21.19], [-9.97, 4.23, 21.19], [-9.97, 2.86, 23.23], [-11.97, 1.44, 23.19], [-11.95, 5.29, 24.76], [-9.97, 4.14, 25.32], [-5.98, 2.41, 7.73], [-7.98, 1.3, 7.09], [-7.98, 0.01, 9.17], [-5.98, 4.24, 9.25], [-5.99, 2.81, 11.24], [-7.98, 1.4, 11.22], [-7.98, 0.0, 13.21], [-5.99, 4.23, 13.21], [-5.99, 2.82, 15.21], [-7.98, 1.41, 15.21], [-7.98, 0.0, 17.2], [-5.99, 4.23, 17.2], [-5.99, 2.82, 19.2], [-7.98, 1.41, 19.2], [-7.98, 5.64, 21.19], [-5.99, 4.22, 21.21], [-5.99, 2.86, 23.28], [-7.97, 1.42, 23.21], [-7.94, 5.19, 24.7], [-5.98, 4.09, 25.41], [-1.99, 2.41, 7.73], [-3.99, 1.3, 7.09], [-3.99, 0.01, 9.17], [-1.99, 4.24, 9.25], [-1.99, 2.81, 11.24], [-3.99, 1.4, 11.22], [-3.99, 0.0, 13.21], [-2.0, 4.23, 13.21], [-2.0, 2.82, 15.21], [-3.99, 1.41, 15.21], [-3.99, 0.0, 17.2], [-2.0, 4.23, 17.2], [-2.0, 2.82, 19.2], [-3.99, 1.41, 19.2], [-4.0, 5.64, 21.18], [-2.0, 4.22, 21.19], [-2.01, 2.85, 23.23], [-4.0, 1.41, 23.19], [-4.04, 5.18, 24.65], [-2.02, 4.14, 25.31], [-13.97, 2.41, 7.73], [-15.96, 1.3, 7.09], [-15.96, 0.01, 9.17], [-13.97, 4.24, 9.25], [-13.97, 2.81, 11.24], [-15.96, 1.4, 11.22], [0.0, 0.0, 13.21], [-13.97, 4.23, 13.21], [-13.97, 2.82, 15.21], [-15.97, 1.41, 15.21], [-15.97, 0.0, 17.2], [-13.97, 4.23, 17.2], [-13.97, 2.82, 19.2], [0.0, 1.41, 19.2], [-0.01, 5.64, 21.18], [-13.97, 4.23, 21.18], [-13.98, 2.86, 23.21], [-0.01, 1.43, 23.19], [-0.04, 5.29, 24.77], [-13.97, 4.19, 25.26], [-11.32, 2.01, 48.89], [-10.46, 3.82, 48.09], [-7.82, 2.75, 47.98], [-12.38, 0.18, 47.91], [-9.83, 0.88, 47.82], [-10.94, 5.05, 46.9], [-8.3, 1.48, 46.83], [-9.19, 5.29, 45.74], [-11.87, 1.27, 45.7], [-11.86, 4.09, 45.49], [-9.2, 2.5, 45.45], [-8.29, 4.34, 44.32], [-10.95, 2.26, 44.33], [-9.8, 3.68, 43.32], [-12.46, 2.92, 43.32], [-7.75, 5.61, 43.19], [-10.41, 1.0, 43.19], [-11.25, 4.85, 41.87], [-8.59, 1.76, 41.87], [-12.09, 0.99, 40.54], [-9.43, 5.62, 40.54], [-10.05, 2.93, 40.41], [-7.39, 3.68, 40.41], [-11.56, 2.26, 39.41], [-8.9, 4.35, 39.41], [-7.99, 2.5, 38.27], [-10.66, 4.11, 38.27], [-10.66, 1.29, 38.01], [-8.0, 5.32, 38.0], [-8.9, 1.53, 36.87], [-11.56, 5.08, 36.87], [-7.39, 0.86, 35.87], [-10.06, 0.11, 35.87], [-9.44, 2.8, 35.74], [-12.09, 3.82, 35.74], [-8.6, 4.58, 34.41], [-11.25, 2.02, 34.41], [-10.41, 3.82, 33.09], [-7.75, 2.79, 33.09], [-12.46, 0.1, 32.96], [-9.8, 0.86, 32.96], [-10.94, 5.09, 31.96], [-8.28, 1.53, 31.95], [-9.2, 5.35, 30.78], [-11.87, 1.29, 30.83], [-11.86, 4.13, 30.55], [-9.22, 2.51, 30.59], [-8.26, 4.41, 29.36], [-10.96, 2.31, 29.45], [-9.74, 3.63, 28.42], [-12.49, 2.9, 28.46], [-7.81, 5.6, 28.11], [-10.49, 1.05, 28.28], [-8.67, 1.81, 27.36], [-0.68, 2.01, 48.89], [-15.79, 3.82, 48.09], [-13.15, 2.75, 47.98], [-1.74, 0.18, 47.91], [-15.15, 0.88, 47.82], [-0.3, 5.05, 46.9], [-13.62, 1.48, 46.83], [-14.51, 5.29, 45.74], [-1.22, 1.27, 45.7], [-1.22, 4.09, 45.49], [-14.53, 2.5, 45.45], [-13.61, 4.34, 44.32], [-0.31, 2.26, 44.33], [-15.12, 3.68, 43.32], [-1.82, 2.92, 43.32], [-13.07, 5.61, 43.19], [-15.73, 1.0, 43.19], [-0.61, 4.85, 41.87], [-13.91, 1.76, 41.87], [-1.45, 0.99, 40.54], [-14.76, 5.62, 40.54], [-15.37, 2.93, 40.41], [-12.71, 3.68, 40.41], [-0.91, 2.26, 39.41], [-14.22, 4.35, 39.41], [-13.32, 2.5, 38.27], [-0.01, 4.11, 38.27], [-0.01, 1.29, 38.01], [-13.32, 5.32, 38.0], [-14.22, 1.53, 36.87], [-0.91, 5.08, 36.87], [-12.71, 0.86, 35.87], [-15.38, 0.11, 35.87], [-14.76, 2.8, 35.74], [-1.45, 3.82, 35.74], [-13.92, 4.58, 34.41], [-0.61, 2.02, 34.41], [-15.74, 3.82, 33.09], [-13.07, 2.79, 33.09], [-1.81, 0.1, 32.96], [-15.12, 0.86, 32.96], [-0.3, 5.09, 31.96], [-13.6, 1.53, 31.96], [-14.53, 5.33, 30.79], [-1.23, 1.3, 30.82], [-1.21, 4.14, 30.54], [-14.53, 2.49, 30.57], [-13.59, 4.38, 29.39], [-0.32, 2.3, 29.44], [-15.06, 3.61, 28.4], [-1.87, 2.9, 28.48], [-13.1, 5.59, 28.18], [-15.84, 1.04, 28.26], [-13.98, 1.77, 27.4], [-6.0, 2.01, 48.89], [-5.14, 3.82, 48.09], [-2.5, 2.75, 47.98], [-7.06, 0.18, 47.91], [-4.51, 0.88, 47.82], [-5.62, 5.05, 46.9], [-2.98, 1.48, 46.83], [-3.87, 5.29, 45.74], [-6.55, 1.27, 45.7], [-6.54, 4.09, 45.49], [-3.88, 2.5, 45.45], [-2.96, 4.34, 44.32], [-5.63, 2.26, 44.33], [-4.48, 3.68, 43.32], [-7.14, 2.92, 43.32], [-2.43, 5.61, 43.19], [-5.09, 1.0, 43.19], [-5.93, 4.85, 41.87], [-3.27, 1.76, 41.87], [-6.77, 0.99, 40.54], [-4.11, 5.62, 40.54], [-4.73, 2.93, 40.41], [-2.07, 3.68, 40.41], [-6.23, 2.26, 39.41], [-3.58, 4.35, 39.41], [-2.67, 2.5, 38.27], [-5.33, 4.11, 38.27], [-5.33, 1.29, 38.01], [-2.68, 5.32, 38.0], [-3.57, 1.53, 36.87], [-6.24, 5.08, 36.87], [-2.07, 0.86, 35.87], [-4.73, 0.11, 35.87], [-4.11, 2.8, 35.74], [-6.77, 3.82, 35.74], [-3.27, 4.58, 34.41], [-5.93, 2.02, 34.41], [-5.09, 3.82, 33.09], [-2.43, 2.79, 33.09], [-7.13, 0.1, 32.96], [-4.47, 0.86, 32.96], [-5.62, 5.09, 31.96], [-2.96, 1.53, 31.95], [-3.89, 5.34, 30.79], [-6.56, 1.3, 30.82], [-6.53, 4.15, 30.53], [-3.9, 2.51, 30.59], [-2.95, 4.39, 29.39], [-5.64, 2.31, 29.44], [-4.41, 3.62, 28.38], [-7.18, 2.91, 28.46], [-2.49, 5.62, 28.19], [-5.17, 1.05, 28.28], [-3.34, 1.8, 27.36]], "largest_force_eV_per_A": 0.046}, "notes_on_the_results": {"warnings": ["CaNb₂O₆'s bare levels, and so the dipole, are those of its partly filled plane, and may be far from a real surface's. So may the line-up, where the crystals hardly bond."]}, "run_times": ["structure search with the learned potential PET-MAD and D3 (242 atoms): 417 s on 16 vCPUs (Intel Xeon).", "r²SCAN+rVV10 potentials and edges of a bulk crystal in our DFT code, 2 runs (2 to 36 atoms): 4 to 12 s each on 16 vCPUs (AMD EPYC).", "HSE06 band edges of a bulk crystal in our DFT code (2 atoms): 6 s on 16 vCPUs (Intel Xeon).", "HSE06 band edges of a bulk crystal in our DFT code (36 atoms): 21 s on 60 vCPUs (AMD EPYC).", "r²SCAN+rVV10 relaxation of a slab in our DFT code, 3 runs (80 to 242 atoms): 62 to 1,340 s each on 16 vCPUs (Intel Xeon).", "r²SCAN+rVV10 single point of a slab in our DFT code, 3 runs (80 to 242 atoms): 48 to 389 s each on 16 vCPUs (Intel Xeon)."]}